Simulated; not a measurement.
{"material": "Fm-3m TaC(100) on P2₁2₁2₁ Ag₂SiO₃(001)", "family": "metals on semiconductors and insulators", "design": {"substrate": "Ag2SiO3", "film": "TaC", "fit": 1}, "method": "One abrupt interface between two stoichiometric slabs in vacuum, at 0 K, with the film strained to the substrate. Indices are on the axes of each space group's standard setting. Each crystal was relaxed beforehand in r²SCAN+rVV10 in VASP. The learned potential PET-MAD ranked its faces and endings, and with D3 chose the arrangement, and but for magnetic metals and some other magnets set the film's thinning and inner displacements and each slab's far face, which DFT holds as they are. r²SCAN+rVV10 in our DFT code (PAW, 480 eV, dipole correction) relaxed up to 6 Å on each side of the interface, and the same atoms of each slab alone, for up to three pairs of endings. The values are those of the pair with the highest work of separation less the cost of its two cuts, which is the potential's less what the bare slabs gain in DFT. Band edges are those of the unstrained bulk crystals in HSE06, plus any spin–orbit shift from r²SCAN in VASP, lined up by the atoms' potentials in each slab's middle, and followed to the interface along any field there.", "check_against_measurements": {"summary": "The barriers were compared with published measurements on 249 pairs, whatever face was measured and with a pair's two barriers related by its measured gap, and were 0.45 eV off for electrons and 0.53 for holes (root mean square), with the largest misses on wide gaps. Their differences between two substrates under one metal beat predicting none, though for electrons only narrowly without the gaps of over 5 eV, but those between two metals on one substrate didn't: they were 0.44 eV off against 0.38, though 70% of those measured at 0.2 eV or more had the right sign. The works were compared with those of 62 pairs, mostly from liquid drops on ceramics or glass and then raised by 28% (the median by which the solid metals' calculated surface energies exceed their liquids' measured surface tensions), and were 0.76 J/m² too high on average, most of all on nitrides, SiC and diamond, and their differences were worse than predicting none (1.04 against 0.54 J/m²). The dipole is unchecked. Where two metals' barriers were calculated to differ by 0.65 eV or more, the measured difference was typically a third of that, so a ranking of metals is the calculation's, and may not hold in real contacts. The 25 electron barriers that were calculated at 0.6 eV or less, with 1.5 eV or more for holes, were 0.5 eV too low on average. About a fifth of the library was added after this comparison: most of its magnets, ordered alloys and semimetals, every crystal of over 24 atoms, and those with Pr, Nd or a noble gas. Eleven electron barriers with those metals, seven of them Cr's, were then 0.77 eV off, or 0.43 without Cr on BN, which was 2.2 eV too low. Three more were stopped unfinished.", "properties": {"electron barrier": {"bar": "missed, with an error in a change of substrate of 0.63 eV, against a bar of 0.40 and 1.31 for predicting no change", "least_change_taken_as_resolved": "0.65 eV"}, "hole barrier": {"bar": "missed, with an error in a change of substrate of 0.80 eV, against a bar of 0.40 and 1.71 for predicting no change", "least_change_taken_as_resolved": "0.8 eV"}}, "failed": {"a barrier's change between two metals on one substrate": "an error of 0.44 eV, against a bar of 0.40 and 0.38 for predicting no change", "work of separation": "an error in a change of 1.04 J/m², against a bar of 0.45 and 0.54 for predicting no change"}}, "warnings": ["Nothing tests how far the two crystals would react in time, or whether this interface could be grown. Other faces, endings or oxygen contents can give very different values."], "caution": "Some of these results are doubtful; see the notes after them.", "substrate": {"formula": "Ag2SiO3", "space_group": "P2_12_12_1", "lattice_lengths_A": [4.551, 6.998, 9.953], "face": "(001)", "cells_in_the_ending": 1, "outer_planes_before_relaxing": "Ag, O at 0.7 Å, Ag at 1.6 Å, SiO₂ at 2.3 Å", "on_the_relaxed_bare_face": "each element's outermost atom lies at a depth of 0.0 Å for Ag, 0.4 Å for O and 1.9 Å for Si", "hse06_gap_eV": 2.02, "r2scan_rvv10_gap_without_spin_orbit_coupling_eV": 0.99, "spin_orbit_coupling_included": true, "bare_ionisation_energy_eV": 5.88, "bare_electron_affinity_eV": 3.86}, "film": {"formula": "TaC", "space_group": "Fm-3m", "lattice_lengths_A": [4.455, 4.455, 4.455], "face": "(100)", "cells_in_the_ending": 1, "outer_planes_before_relaxing": "TaC, TaC at 2.2 Å", "on_the_relaxed_bare_face": "each element's outermost atom lies at a depth of 0.0 Å for C and 0.2 Å for Ta", "note": "The lattice lengths are the unstrained crystal's, and the bare levels the strained film's.", "bare_work_function_eV": 3.75}, "fit": "6 cells of TaC(100) on 2 of Ag₂SiO₃(001), with [001] along [100], in 63.7 Å² and 192 atoms; the film is strained by +4.7% and +2.1% in the plane and −0.8% along its normal", "values": {"electron_barrier_eV": 0.24, "hole_barrier_eV": 1.77, "work_of_separation_J_per_m2": 1.99, "shortest_distance_across_A": 1.97, "interface_dipole_eV": -0.35}, "standard_errors": {"electron_barrier_eV": 0.2, "hole_barrier_eV": 0.2, "interface_dipole_eV": 0.2}, "definitions": {"electron_barrier_eV": "The substrate's conduction edge less the Fermi level.", "hole_barrier_eV": "The Fermi level less the substrate's valence edge.", "work_of_separation_J_per_m2": "The energy to part the interface into two relaxed slabs, with the film still strained.", "shortest_distance_across_A": "The shortest distance between an atom of the substrate and one of the film.", "interface_dipole_eV": "How far joining raises the film's levels against the substrate's, from where a common vacuum level puts them.", "standard_errors": "Rough allowances for tied endings, a field in a slab, charge in r²SCAN's bands or a semimetal's gap on the k-mesh. They aren't statistical, and leave out the method's own error."}, "search": ["the learned potential PET-MAD, with D3's dispersion, relaxed 32 placings, and has a work of separation of 1.97 J/m² for this one", "Ag₂SiO₃ ends, before relaxing and in one cell of its face, in Ag, O at 0.7 Å, Ag at 1.6 Å, SiO₂ at 2.3 Å", "TaC ends, before relaxing and in one cell of its face, in TaC, TaC at 2.2 Å"], "other_endings": [], "bonding": "shortest distance across 1.97 Å (Ta–O, the film's atom first); contacts within 1.17 times their covalent radii and 0.7 Å of both atoms' shortest: Ta–O 3.1 per nm² at 1.97–2.05 Å, C–Ag 6.3 per nm² at 2.12–2.28 Å, Ta–Ag 1.6 per nm² at 2.93 Å", "structure": {"cell_A": [[4.551, 0.0, 0.0], [0.0, 13.995, 0.0], [0.0, 0.0, 50.4]], "symbols": "Ag O Ag Si O O O O Si Ag O Ag Ag O Ag Si O O O O Si Ag O Ag Ag O Ag Si O O O O Si Ag O Ag Ag O Ag Si O O O O Si Ag O Ag Ag O Ag Si O O O O Si Ag O Ag Ag O Ag Si O O O O Si Ag O Ag Ag O Ag Si O O O O Si Ag O Ag Ag O Ag Si O O O O Si Ag O Ag Ag O Ag Si O O O O Si Ag O Ag Ag O Ag Si O O O O Si Ag O Ag Ta C Ta C Ta C Ta C Ta C Ta C Ta C Ta C Ta C Ta C Ta C Ta C Ta C Ta C Ta C Ta C Ta C Ta C Ta C Ta C Ta C Ta C Ta C Ta C Ta C Ta C Ta C Ta C Ta C Ta C Ta C Ta C Ta C Ta C Ta C Ta C", "substrate_atoms": 120, "positions_from_the_learned_potential_A": [[2.23, 3.84, 6.58], [0.86, 5.48, 6.57], [0.03, 2.42, 8.04], [0.28, 5.89, 7.98], [3.71, 4.68, 8.37], [4.11, 0.31, 8.19], [1.87, 3.05, 9.24], [1.41, 5.72, 9.22], [2.5, 4.51, 9.48], [2.74, 0.87, 9.86], [3.19, 4.66, 10.95], [0.06, 2.83, 11.04], [4.51, 6.36, 11.51], [1.38, 1.08, 11.68], [1.83, 4.43, 12.62], [2.04, 0.98, 13.16], [3.18, 2.18, 13.28], [2.69, 6.54, 13.43], [0.41, 3.96, 14.15], [0.9, 1.32, 14.3], [4.32, 2.52, 14.42], [4.1, 6.07, 14.96], [3.62, 2.43, 15.89], [2.18, 4.16, 15.99], [2.37, 0.66, 16.56], [0.93, 5.93, 16.67], [0.45, 2.57, 17.6], [0.23, 6.01, 18.14], [3.65, 4.82, 18.25], [4.14, 0.46, 18.4], [1.86, 3.04, 19.13], [1.38, 5.68, 19.28], [2.51, 4.48, 19.4], [2.72, 0.93, 19.94], [3.2, 4.57, 20.86], [0.1, 2.84, 20.97], [4.45, 6.33, 21.54], [1.35, 1.07, 21.64], [1.83, 4.43, 22.57], [2.04, 0.98, 23.11], [3.18, 2.18, 23.23], [2.69, 6.54, 23.38], [0.41, 3.96, 24.1], [0.9, 1.32, 24.25], [4.32, 2.52, 24.37], [4.1, 6.07, 24.91], [3.56, 2.45, 25.81], [2.07, 4.29, 25.94], [2.42, 0.68, 26.5], [0.74, 6.17, 26.73], [0.33, 2.51, 27.47], [0.02, 6.14, 28.18], [3.44, 4.95, 28.18], [4.42, 0.25, 28.59], [1.85, 3.0, 28.84], [1.15, 5.66, 29.26], [2.28, 4.48, 29.25], [2.1, 1.8, 30.63], [2.76, 4.5, 30.78], [2.78, 7.4, 30.57], [2.23, 10.84, 6.58], [0.86, 12.48, 6.57], [0.03, 9.42, 8.04], [0.28, 12.88, 7.98], [3.71, 11.68, 8.37], [4.11, 7.31, 8.19], [1.87, 10.05, 9.24], [1.41, 12.71, 9.22], [2.5, 11.51, 9.48], [2.74, 7.86, 9.86], [3.19, 11.65, 10.95], [0.06, 9.83, 11.04], [4.51, 13.36, 11.51], [1.38, 8.08, 11.68], [1.83, 11.43, 12.62], [2.04, 7.98, 13.16], [3.18, 9.18, 13.28], [2.69, 13.54, 13.43], [0.41, 10.96, 14.15], [0.9, 8.32, 14.3], [4.32, 9.51, 14.42], [4.1, 13.07, 14.96], [3.62, 9.42, 15.89], [2.18, 11.16, 15.99], [2.37, 7.66, 16.56], [0.93, 12.92, 16.67], [0.45, 9.57, 17.6], [0.23, 13.01, 18.14], [3.65, 11.82, 18.25], [4.14, 7.46, 18.4], [1.86, 10.04, 19.13], [1.38, 12.68, 19.28], [2.51, 11.48, 19.4], [2.72, 7.93, 19.94], [3.2, 11.57, 20.86], [0.1, 9.83, 20.97], [4.45, 13.33, 21.54], [1.35, 8.07, 21.64], [1.83, 11.43, 22.57], [2.04, 7.98, 23.11], [3.18, 9.18, 23.23], [2.69, 13.54, 23.38], [0.41, 10.96, 24.1], [0.9, 8.32, 24.25], [4.32, 9.51, 24.37], [4.1, 13.07, 24.91], [3.67, 9.39, 25.86], [2.24, 11.11, 25.96], [2.37, 7.67, 26.47], [1.09, 12.92, 26.61], [0.57, 9.46, 27.66], [0.55, 12.86, 28.14], [4.0, 11.62, 28.16], [3.93, 7.53, 28.68], [2.22, 9.9, 29.26], [1.77, 12.52, 29.2], [2.91, 11.35, 29.39], [0.5, 9.15, 30.55], [3.89, 11.53, 30.69], [4.39, 0.19, 30.69], [4.52, 4.56, 43.63], [4.52, 2.22, 43.83], [2.24, 4.55, 41.52], [4.52, 4.55, 41.59], [4.52, 4.55, 39.37], [4.52, 6.89, 39.37], [2.26, 4.56, 37.18], [4.53, 4.56, 37.19], [0.01, 4.57, 35.02], [2.29, 4.56, 34.94], [2.32, 4.58, 32.7], [0.08, 4.56, 32.75], [4.52, 9.22, 43.63], [4.52, 6.89, 43.83], [2.24, 9.22, 41.52], [4.52, 9.22, 41.59], [4.52, 9.22, 39.37], [4.52, 11.55, 39.37], [2.24, 9.31, 37.15], [4.51, 9.2, 37.16], [4.51, 9.35, 35.0], [2.24, 9.19, 34.95], [2.23, 9.27, 32.92], [4.48, 9.21, 32.68], [2.24, 6.89, 43.63], [2.24, 4.55, 43.83], [4.52, 6.89, 41.52], [2.24, 6.89, 41.59], [2.24, 6.89, 39.37], [2.24, 9.22, 39.37], [4.53, 6.81, 37.15], [2.25, 6.91, 37.16], [2.28, 6.77, 34.99], [4.55, 6.91, 34.94], [0.04, 6.84, 32.9], [2.27, 6.9, 32.65], [4.52, 13.89, 43.63], [4.52, 11.55, 43.83], [2.24, 13.88, 41.52], [4.52, 13.88, 41.59], [4.52, 13.88, 39.37], [4.52, 2.22, 39.37], [2.23, 13.79, 37.16], [4.51, 13.9, 37.16], [4.48, 13.74, 34.99], [2.21, 13.89, 34.96], [2.18, 13.78, 32.93], [4.47, 13.86, 32.73], [2.24, 11.55, 43.63], [2.24, 9.22, 43.83], [4.52, 11.55, 41.52], [2.24, 11.55, 41.59], [2.24, 11.55, 39.37], [2.24, 13.88, 39.37], [4.5, 11.55, 37.17], [2.22, 11.55, 37.19], [2.19, 11.53, 35.01], [4.46, 11.55, 34.91], [4.41, 11.51, 32.67], [2.11, 11.54, 32.75], [2.24, 2.22, 43.63], [2.24, 13.88, 43.83], [4.52, 2.22, 41.52], [2.24, 2.22, 41.59], [2.24, 2.22, 39.37], [2.24, 4.55, 39.37], [4.52, 2.31, 37.16], [2.24, 2.2, 37.17], [2.25, 2.36, 35.0], [4.53, 2.22, 34.96], [4.54, 2.34, 32.93], [2.27, 2.23, 32.73]], "relaxed_positions_A": [[2.23, 3.84, 6.58], [0.86, 5.48, 6.57], [0.03, 2.42, 8.04], [0.28, 5.89, 7.98], [3.71, 4.68, 8.37], [4.11, 0.31, 8.19], [1.87, 3.05, 9.24], [1.41, 5.72, 9.22], [2.5, 4.51, 9.48], [2.74, 0.87, 9.86], [3.19, 4.66, 10.95], [0.06, 2.83, 11.04], [4.51, 6.36, 11.51], [1.38, 1.08, 11.68], [1.83, 4.43, 12.62], [2.04, 0.98, 13.16], [3.18, 2.18, 13.28], [2.69, 6.54, 13.43], [0.41, 3.96, 14.15], [0.9, 1.32, 14.3], [4.32, 2.52, 14.42], [4.1, 6.07, 14.96], [3.62, 2.43, 15.89], [2.18, 4.16, 15.99], [2.37, 0.66, 16.56], [0.93, 5.93, 16.67], [0.45, 2.57, 17.6], [0.23, 6.01, 18.14], [3.65, 4.82, 18.25], [4.14, 0.46, 18.4], [1.86, 3.04, 19.13], [1.38, 5.68, 19.28], [2.51, 4.48, 19.4], [2.72, 0.93, 19.94], [3.2, 4.57, 20.86], [0.1, 2.84, 20.97], [4.45, 6.33, 21.54], [1.35, 1.07, 21.64], [1.83, 4.43, 22.57], [2.04, 0.98, 23.11], [3.18, 2.18, 23.23], [2.69, 6.54, 23.38], [0.41, 3.96, 24.1], [0.9, 1.32, 24.25], [4.32, 2.52, 24.37], [4.1, 6.07, 24.91], [3.57, 2.45, 25.81], [2.07, 4.26, 25.93], [2.46, 0.68, 26.56], [0.77, 6.1, 26.68], [0.34, 2.51, 27.47], [0.02, 6.13, 28.12], [3.44, 4.92, 28.17], [4.43, 0.26, 28.52], [1.82, 3.01, 28.85], [1.15, 5.69, 29.21], [2.27, 4.5, 29.24], [2.06, 1.75, 30.62], [2.71, 4.55, 30.78], [2.75, 7.47, 30.51], [2.23, 10.84, 6.58], [0.86, 12.48, 6.57], [0.03, 9.42, 8.04], [0.28, 12.88, 7.98], [3.71, 11.68, 8.37], [4.11, 7.31, 8.19], [1.87, 10.05, 9.24], [1.41, 12.71, 9.22], [2.5, 11.51, 9.48], [2.74, 7.86, 9.86], [3.19, 11.65, 10.95], [0.06, 9.83, 11.04], [4.51, 13.36, 11.51], [1.38, 8.08, 11.68], [1.83, 11.43, 12.62], [2.04, 7.98, 13.16], [3.18, 9.18, 13.28], [2.69, 13.54, 13.43], [0.41, 10.96, 14.15], [0.9, 8.32, 14.3], [4.32, 9.51, 14.42], [4.1, 13.07, 14.96], [3.62, 9.42, 15.89], [2.18, 11.16, 15.99], [2.37, 7.66, 16.56], [0.93, 12.92, 16.67], [0.45, 9.57, 17.6], [0.23, 13.01, 18.14], [3.65, 11.82, 18.25], [4.14, 7.46, 18.4], [1.86, 10.04, 19.13], [1.38, 12.68, 19.28], [2.51, 11.48, 19.4], [2.72, 7.93, 19.94], [3.2, 11.57, 20.86], [0.1, 9.83, 20.97], [4.45, 13.33, 21.54], [1.35, 8.07, 21.64], [1.83, 11.43, 22.57], [2.04, 7.98, 23.11], [3.18, 9.18, 23.23], [2.69, 13.54, 23.38], [0.41, 10.96, 24.1], [0.9, 8.32, 24.25], [4.32, 9.51, 24.37], [4.1, 13.07, 24.91], [3.67, 9.41, 25.86], [2.25, 11.1, 25.96], [2.38, 7.66, 26.51], [1.12, 12.9, 26.56], [0.58, 9.46, 27.66], [0.57, 12.86, 28.1], [4.02, 11.62, 28.13], [3.91, 7.53, 28.55], [2.25, 9.9, 29.23], [1.79, 12.52, 29.16], [2.93, 11.35, 29.36], [0.47, 9.13, 30.52], [3.9, 11.55, 30.67], [4.34, 0.21, 30.65], [4.48, 4.61, 43.63], [4.48, 2.28, 43.84], [2.2, 4.61, 41.53], [4.48, 4.61, 41.59], [4.48, 4.61, 39.37], [4.48, 6.94, 39.37], [2.22, 4.63, 37.15], [4.49, 4.61, 37.19], [-0.04, 4.63, 34.99], [2.24, 4.62, 34.93], [2.25, 4.62, 32.69], [0.02, 4.61, 32.76], [4.48, 9.28, 43.63], [4.48, 6.94, 43.84], [2.2, 9.27, 41.53], [4.48, 9.27, 41.59], [4.48, 9.27, 39.37], [4.48, 11.61, 39.37], [2.2, 9.32, 37.13], [4.47, 9.26, 37.16], [4.47, 9.4, 34.97], [2.19, 9.26, 34.93], [2.19, 9.32, 32.88], [4.45, 9.28, 32.72], [2.2, 6.94, 43.63], [2.2, 4.61, 43.84], [4.48, 6.94, 41.53], [2.2, 6.94, 41.59], [2.2, 6.94, 39.37], [2.2, 9.27, 39.37], [4.49, 6.9, 37.12], [2.21, 6.95, 37.16], [2.23, 6.83, 34.97], [4.5, 6.96, 34.92], [-0.01, 6.9, 32.87], [2.23, 6.95, 32.67], [4.48, 13.94, 43.63], [4.48, 11.61, 43.84], [2.2, 13.94, 41.53], [4.48, 13.94, 41.59], [4.48, 13.94, 39.37], [4.48, 2.28, 39.37], [2.19, 13.88, 37.13], [4.47, 13.95, 37.16], [4.45, 13.79, 34.97], [2.18, 13.94, 34.93], [2.15, 13.86, 32.88], [4.44, 13.92, 32.74], [2.2, 11.61, 43.63], [2.2, 9.27, 43.84], [4.48, 11.61, 41.53], [2.2, 11.61, 41.59], [2.2, 11.61, 39.37], [2.2, 13.94, 39.37], [4.46, 11.6, 37.15], [2.19, 11.6, 37.19], [2.17, 11.59, 34.98], [4.44, 11.6, 34.9], [4.41, 11.57, 32.66], [2.1, 11.6, 32.75], [2.2, 2.28, 43.63], [2.2, 13.94, 43.84], [4.48, 2.28, 41.53], [2.2, 2.28, 41.59], [2.2, 2.28, 39.37], [2.2, 4.61, 39.37], [4.48, 2.33, 37.13], [2.21, 2.27, 37.17], [2.21, 2.41, 34.97], [4.49, 2.28, 34.94], [4.5, 2.37, 32.9], [2.23, 2.31, 32.76]], "largest_force_eV_per_A": 0.077}, "notes_on_the_results": {"known_limit": "Against measurements of liquid metals on crystals with a gap, this method's works of separation did worse than predicting no change. They are those of ideal, clean faces, and can be many times the measured ones, above all on diamond, SiC and nitrides. ", "warnings": ["The Fermi level has reached r²SCAN's own conduction band, whose carriers hold it back, so the barriers are less sure. The edges are read just behind the relaxed atoms.", "The joined cell has rearranged, moving an atom of Ag in Ag₂SiO₃ by 2.6 Å, and another search could end elsewhere.", "The crystals have begun to react or mix, and the values include that. These atoms have lost at least half of their shortest bonds to their own crystal, and are bonded to the other: 1 Ag of Ag₂SiO₃ (from O to C).", "Alone, the slab of Ag₂SiO₃ has rearranged, moving an atom of Ag by 2.1 Å. Its bare levels are that slab's, and the work is measured against it."]}, "run_times": ["structure search with the learned potential PET-MAD and D3 (192 atoms): 622 s on 16 vCPUs (AMD EPYC).", "r²SCAN+rVV10 potentials and edges of a bulk crystal in our DFT code (24 atoms): 16 s on 16 vCPUs (AMD EPYC).", "HSE06 band edges of a bulk crystal in our DFT code (24 atoms): 9 s on 60 vCPUs (AMD EPYC).", "r²SCAN+rVV10 relaxation of a slab in our DFT code, 4 runs (72 to 192 atoms): 182 to 4,165 s each on 16 vCPUs (AMD EPYC, Intel Xeon).", "r²SCAN+rVV10 single point of a slab in our DFT code, 3 runs (72 to 192 atoms): 98 to 658 s each on 16 vCPUs (AMD EPYC, Intel Xeon)."]}